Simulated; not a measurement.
{"property": "nucleation of a metal on a surface: a small cluster", "metal": "Ta", "atoms": 2, "substrate": "bare RuO₂(110)", "series": ["Ta clusters on bare RuO₂(110), by the number of atoms", "Clusters of 2 atoms on bare RuO₂(110), by the metal", "Clusters of 2 Ta atoms, by the substrate"], "slab": "The slab was cut from the bulk crystal, with 3 trilayers. The lowest is held at the bulk's places. Its cell has 108 atoms. This slab's lowest state is magnetic in r²SCAN+rVV10, and more weakly so in RPBE, which wasn't checked against a measurement.", "method": "Plane-wave PAW DFT, with a dipole correction, a 3×3 k-mesh and 0.15 eV of Gaussian smearing, from which the energies are extrapolated to none. PBEsol (cutoff 510 eV) chose the structures. r²SCAN+rVV10 (570 eV) and RPBE (510 eV) relaxed those again wherever they give a value, with no wider search. All are on r²SCAN+rVV10's lattice. In the DFT code each final energy had a search for lower electronic states with collinear spins, which doesn't try every magnetic order. There is no spin–orbit, zero-point or thermal term, and no vibrations were calculated. The free atom is in each method's lowest state, which needn't be the real atom's.", "search": "The learned potentials PET-MAD-S v1.6.0 and PET-OMat-S v1.0.0 (with D3) and a third one relaxed 430 random, grown and altered starts, and any that split or came within 4.3 Å of its periodic image was dropped. PBEsol at 450 eV on a 2×2 k-mesh shifted off Γ began to relax 8 of their low structures, and went on with 1, of which 1 had the full settings. A potential also chose some of the relaxations' steps, but every structure here ends on DFT's own forces (at most 0.06 eV/Å, or 0.08 in the other relaxed methods).", "definitions": "On the learned potentials most of this metal's clusters break bonds of this surface, so flat and heaped ones aren't compared. The energies are of the lowest structure that was met by relaxing clusters onto the surface, and include any reaction, so the binding against free atoms is only a lower bound. A positive binding is a gain.", "known_errors": "This method missed our own marks against measurements. In r²SCAN+rVV10, dimers' binding on metals had a median error of 47% (0.09 eV; always guessing the measured median gives 34%), too strong in 6 of 14, with the right sign in 10 of 11 changes over 0.1 eV. Lone atoms' binding, nearly all on metals, had a median error of 26% (0.53 eV; always guessing the measured median gives 15%), too strong in 21 of 26, with the right sign in 48 of 62 changes over 0.1 eV. Whether the flat cluster of six is the lower gave the observed wetting in 50 of 59 pairs, and wrongly said 'wets' in 9 and 'does not wet' in 0, while guessing that metals alone are wetted gets 50. No nitride, silica or passivated face was among these. A search of twice the effort from another seed, on 5 random pairs of this sort, ended over 0.1 eV lower for 3 of 10 structures and as much higher for 1 (by at most 0.6 eV, or 4% of that one's binding against free atoms).", "doubts": ["Some of these results are doubtful; see the notes after them."], "energies_eV": {"binding per atom, against lone adatoms": {"PBEsol": -0.18, "r²SCAN+rVV10": -0.34, "RPBE": -0.05}, "energy per atom over the bulk metal": {"PBEsol": -2.84, "r²SCAN+rVV10": -3.31, "RPBE": -2.88}, "binding per atom, against free atoms": {"PBEsol": 11.77, "r²SCAN+rVV10": 11.62, "RPBE": 10.35}}, "agreement_on_the_sign": {"binding per atom, against lone adatoms": "all 3 methods agree"}, "structures_in_PBEsol": {"surface_cell_ang": [[11.25, 0.0], [-4.16, 10.45]], "lowest": {"shape": "a line", "distances_between_neighbours_ang": [3.37], "each_atom's_nearest_in_the_slab_ang": ["O 1.81, O 1.91, O 1.95, O 1.97", "O 1.81, O 1.91, O 1.99"], "heights_over_the_clean_slab's_highest_atom_but_H_ang": [-0.05, -0.42], "slab_bonds_parted": {"O–Ru": 5}, "largest_move_of_a_slab_atom_but_H_ang": 2.15, "bader_charge_e": 5.24, "atoms'_Hirshfeld_moments_muB": [0.0, 0.0], "moment_of_the_cell_muB": 3.2, "work_function_eV": 5.09, "binding_within_the_cluster_lifted_off_and_frozen_eV": 1.95, "binding_of_that_frozen_cluster_to_the_slab_eV": 21.58, "distance_to_its_periodic_image_ang": 8.6, "atoms_from_its_middle_ang": ["Ta -1.43 0.87 0.18", "Ta 1.43 -0.87 -0.18"], "nearest_slab_atoms_ang": ["O -2.84 1.81 0.81", "O 2.69 -1.81 0.72", "O 2.29 0.82 -0.45", "O 0.05 -0.04 0.98", "O -0.50 2.17 -0.92", "O -2.32 -0.50 -0.92", "O 0.11 -2.51 -0.28", "O 2.43 -1.74 -1.89", "O 0.25 -0.38 -1.95", "Ru -1.38 0.79 -2.32", "Ru 0.48 -2.36 -2.29", "O -2.96 1.92 -2.14", "Ru 3.86 -2.70 -0.74", "Ru -4.09 2.67 -0.77"]}}, "lone_adatom": {"binding_against_the_free_atom_eV": {"PBEsol": 11.95, "r²SCAN+rVV10": 11.96, "RPBE": 10.4}, "in_PBEsol": {"each_atom's_nearest_in_the_slab_ang": ["O 1.85, O 1.85, O 1.93"], "heights_over_the_clean_slab's_highest_atom_but_H_ang": [-0.53], "slab_bonds_parted": {"O–Ru": 3}, "largest_move_of_a_slab_atom_but_H_ang": 2.19, "bader_charge_e": 2.7, "atoms'_Hirshfeld_moments_muB": [0.0], "moment_of_the_cell_muB": 5.7, "work_function_eV": 5.42}}, "free_atom's_unpaired_electrons": {"PBEsol": 3.0, "r²SCAN+rVV10": 3.0, "RPBE": 3.0}, "bulk_metal_cohesive_energy_eV": {"PBEsol": 8.93, "r²SCAN+rVV10": 8.3, "RPBE": 7.48}, "clean_slab_in_PBEsol": {"work_function_eV": 5.39}, "notes_on_the_results": {"doubts": ["On the learned potentials, bonds of the slab parted under 97% of the clusters of four that were let down on it. Such structures are many, so a lower one may well have been missed, for the lone adatom too.", "The clean slab is magnetic in PBEsol, r²SCAN+rVV10 and RPBE, which may be an artefact, and the energies there include whatever of that magnetism the metal quenches."]}, "run_times": ["relaxations with a learned potential, and not DFT, 3 runs (109 to 110 atoms): 16 to 20 s each on one shared H100.", "search for a cluster's structures on the learned potential PET-MAD-S v1.6.0, 2 runs (109 to 110 atoms): 509 to 1,380 s each on 8 vCPUs (AMD EPYC, Intel Xeon).", "search for a cluster's structures on the learned potential PET-OMat-S v1.0.0, 2 runs (109 to 110 atoms): 384 to 719 s each on 8 vCPUs (AMD EPYC, Intel Xeon).", "PBEsol points of a first look at a cluster, in the DFT code, 10 runs (109 to 110 atoms): 87 to 426 s each on 16 vCPUs (AMD EPYC, AMD EPYC 9755, Intel Xeon, Intel Xeon Platinum 8488C).", "PBEsol points of a first look at a cluster (first steps chosen on PET-MAD-S v1.6.0, corrected to them), in the DFT code, 4 runs (109 to 110 atoms): 89 to 894 s each on 16 vCPUs (AMD EPYC, Intel Xeon).", "PBEsol points of a first look at a cluster (first steps chosen on PET-OMat-S v1.0.0, corrected to them), in the DFT code, 2 runs (109 to 110 atoms): 91 to 184 s each on 16 vCPUs (AMD EPYC, Intel Xeon 6975P-C).", "PBEsol points that relax a cluster, in the DFT code, 2 runs (109 to 110 atoms): 187 to 1,906 s each on 16 vCPUs (AMD EPYC, Intel Xeon).", "PBEsol points that relax a cluster, with the search for lower states, in the DFT code, 2 runs (109 to 110 atoms): 413 to 1,360 s each on 32 vCPUs (AMD EPYC, AMD EPYC 9755).", "r²SCAN+rVV10 points that relax a cluster, with the search for lower states, in the DFT code, 2 runs (109 to 110 atoms): 1,628 to 4,793 s each on 32 vCPUs (AMD EPYC 9755).", "RPBE points that relax a cluster, with the search for lower states, in the DFT code, 2 runs (109 to 110 atoms): 1,122 to 2,172 s each on 32 vCPUs (AMD EPYC 9755, Intel Xeon).", "PBEsol single points of a cluster lifted off its slab, with the search for lower states, in the DFT code (2 atoms): 93 s on 8 vCPUs (Intel Xeon).", "r²SCAN+rVV10 relaxation of a clean slab (108 atoms): 725 s on 16 vCPUs (AMD EPYC).", "PBEsol relaxation of a clean slab, 2 runs (108 atoms): 105 to 591 s each on 16 vCPUs (AMD EPYC).", "test of whether clusters break a slab's bonds, on the learned potential PET-MAD-S v1.6.0 (112 atoms): 552 s on 4 vCPUs (AMD EPYC).", "test of whether clusters break a slab's bonds, on the learned potential PET-OMat-S v1.0.0 (112 atoms): 329 s on 4 vCPUs (AMD EPYC).", "drawing of a cluster's random starts, 5 runs (109 to 111 atoms): 2 to 5 s each on 4 vCPUs (AMD EPYC).", "RPBE relaxation of a clean slab, 2 runs (108 atoms): 111 to 871 s each on 16 vCPUs (AMD EPYC, Intel Xeon).", "PBEsol single point of a clean slab, with the search for lower states, in the DFT code (108 atoms): 368 s on 16 vCPUs (AMD EPYC).", "PBEsol states of a free atom in the DFT code (1 atoms): 22 s on 8 vCPUs (AMD EPYC).", "PBEsol relaxation of a bulk metal in the DFT code (1 atoms): 12 s on 8 vCPUs (AMD EPYC).", "r²SCAN+rVV10 single point of a clean slab, with the search for lower states, in the DFT code (108 atoms): 645 s on 16 vCPUs (AMD EPYC).", "r²SCAN+rVV10 states of a free atom in the DFT code (1 atoms): 64 s on 8 vCPUs (AMD EPYC).", "r²SCAN+rVV10 relaxation of a bulk metal in the DFT code (1 atoms): 18 s on 8 vCPUs (AMD EPYC).", "RPBE single point of a clean slab, with the search for lower states, in the DFT code (108 atoms): 355 s on 16 vCPUs (AMD EPYC).", "RPBE states of a free atom in the DFT code (1 atoms): 22 s on 8 vCPUs (AMD EPYC).", "RPBE relaxation of a bulk metal in the DFT code (1 atoms): 14 s on 8 vCPUs (AMD EPYC)."]}